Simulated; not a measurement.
{"formula": "SrCaZnAs2", "space_group": "Cmc2_1", "property": "infrared spectrum", "method": {"name": "r²SCAN+rVV10, from the harmonic vibrations at Γ and the Born charges, with the response to a field in r²SCAN", "program": "dft", "known_error": "In our tests of r²SCAN on 200 measured infrared and Raman lines of 41 crystals, half of the frequencies were within 1.6% and nine in ten within 7%, soft ones worst, but no intensity was compared with a measurement."}, "notes": ["By symmetry, the optical modes are 5A2, seen in Raman spectra alone; and 9A1 + 4B1 + 9B2, seen in both Raman and infrared spectra.", "Only a few kinds of bond are examined in naming a mode's motion, so it may also stretch others.", "The lines are at their harmonic, transverse frequencies. Stability away from Γ wasn't calculated. Intensities are areas, averaged over directions and for a mole of the formula as it's written. A relative one has the largest as 100, and is null where symmetry forbids the line. Brackets give the direction of the field that is absorbed. Only the main shares of the kinetic energy are given."], "caution": "The crystal's structure or ground state is in some doubt; see the notes after the results.", "values": {"infrared_active_lines": 22, "strongest_line_cm-1": 195, "its_intensity_km_per_mol": 405, "total_intensity_km_per_mol": 1385, "highest_polar_longitudinal_frequency_cm-1": 263, "lines": [{"frequency_cm-1": 79, "symmetry": "A1 (∥ c)", "relative_intensity": 5, "raman_active": true, "kinetic_energy": "Sr 67%, Zn 17%"}, {"frequency_cm-1": 82, "symmetry": "A2", "relative_intensity": null, "raman_active": true, "kinetic_energy": "Sr 54%, As 31%, Zn 15%"}, {"frequency_cm-1": 83, "symmetry": "A1 (∥ c)", "relative_intensity": 0, "raman_active": true, "kinetic_energy": "Zn 44%, As 29%, Sr 25%"}, {"frequency_cm-1": 86, "symmetry": "B2 (∥ b)", "relative_intensity": 2, "raman_active": true, "kinetic_energy": "As 39%, Zn 37%, Sr 21%"}, {"frequency_cm-1": 103, "symmetry": "B1 (∥ a)", "relative_intensity": 2, "raman_active": true, "kinetic_energy": "Sr 64%"}, {"frequency_cm-1": 107, "symmetry": "B2 (∥ b)", "relative_intensity": 0, "raman_active": true, "kinetic_energy": "Sr 65%, Zn 30%"}, {"frequency_cm-1": 108, "symmetry": "A1 (∥ c)", "relative_intensity": 6, "raman_active": true, "kinetic_energy": "As 52%, Zn 22%, Ca 20%"}, {"frequency_cm-1": 110, "symmetry": "A2", "relative_intensity": null, "raman_active": true, "kinetic_energy": "Zn 39%, Sr 34%, As 25%"}, {"frequency_cm-1": 115, "symmetry": "A1 (∥ c)", "relative_intensity": 9, "raman_active": true, "kinetic_energy": "As 36%, Zn 25%, Sr 20%", "motion": "stretches Zn–As"}, {"frequency_cm-1": 124, "symmetry": "B2 (∥ b)", "relative_intensity": 2, "raman_active": true, "kinetic_energy": "As 42%, Zn 37%"}, {"frequency_cm-1": 124, "symmetry": "B1 (∥ a)", "relative_intensity": 0, "raman_active": true, "kinetic_energy": "As 59%, Zn 28%"}, {"frequency_cm-1": 145, "symmetry": "B2 (∥ b)", "relative_intensity": 52, "raman_active": true, "kinetic_energy": "Sr 54%, As 45%"}, {"frequency_cm-1": 147, "symmetry": "A1 (∥ c)", "relative_intensity": 0, "raman_active": true, "kinetic_energy": "As 40%, Sr 36%, Zn 17%"}, {"frequency_cm-1": 153, "symmetry": "A2", "relative_intensity": null, "raman_active": true, "kinetic_energy": "As 89%"}, {"frequency_cm-1": 161, "symmetry": "A1 (∥ c)", "relative_intensity": 30, "raman_active": true, "kinetic_energy": "As 49%, Zn 32%", "motion": "stretches Zn–As"}, {"frequency_cm-1": 163, "symmetry": "B2 (∥ b)", "relative_intensity": 0, "raman_active": true, "kinetic_energy": "As 59%, Zn 20%, Sr 17%"}, {"frequency_cm-1": 166, "symmetry": "A1 (∥ c)", "relative_intensity": 8, "raman_active": true, "kinetic_energy": "As 73%", "motion": "stretches Zn–As"}, {"frequency_cm-1": 176, "symmetry": "B2 (∥ b)", "relative_intensity": 3, "raman_active": true, "kinetic_energy": "As 92%"}, {"frequency_cm-1": 179, "symmetry": "A2", "relative_intensity": null, "raman_active": true, "kinetic_energy": "Ca 76%, As 18%"}, {"frequency_cm-1": 180, "symmetry": "B2 (∥ b)", "relative_intensity": 29, "raman_active": true, "kinetic_energy": "As 52%, Zn 47%", "motion": "stretches Zn–As"}, {"frequency_cm-1": 195, "symmetry": "B1 (∥ a)", "relative_intensity": 100, "raman_active": true, "kinetic_energy": "As 55%, Zn 34%", "motion": "stretches Zn–As"}, {"frequency_cm-1": 204, "symmetry": "A2", "relative_intensity": null, "raman_active": true, "kinetic_energy": "Zn 41%, As 38%, Ca 20%", "motion": "stretches Zn–As"}, {"frequency_cm-1": 204, "symmetry": "A1 (∥ c)", "relative_intensity": 47, "raman_active": true, "kinetic_energy": "Ca 69%, As 30%"}, {"frequency_cm-1": 219, "symmetry": "B2 (∥ b)", "relative_intensity": 19, "raman_active": true, "kinetic_energy": "Ca 77%, As 18%"}, {"frequency_cm-1": 221, "symmetry": "B1 (∥ a)", "relative_intensity": 22, "raman_active": true, "kinetic_energy": "Ca 61%, As 28%"}, {"frequency_cm-1": 224, "symmetry": "A1 (∥ c)", "relative_intensity": 1, "raman_active": true, "kinetic_energy": "Ca 46%, As 33%, Zn 20%"}, {"frequency_cm-1": 263, "symmetry": "B2 (∥ b)", "relative_intensity": 0, "raman_active": true, "kinetic_energy": "Ca 92%"}]}, "structure": {"cell": {"a": 4.261, "b": 16.57, "c": 6.993}, "sites": [["Sr", "4a", 0, 0.2024, 0], ["Ca", "4a", 0, 0.025, 0.3083], ["Zn", "4a", 0, 0.408, 0.1511], ["As", "4a", 0, 0.1641, 0.5573], ["As", "4a", 0, 0.44, 0.5195]], "relaxed_in": "r²SCAN+rVV10", "starting_structure": "a guess, made by putting other elements into another crystal's structure, and relaxing or resizing it with learned potentials"}, "ground_state": {"method": "r²SCAN+rVV10", "program": "dft", "energy_above_hull_meV_per_atom": 0, "magnetic_order": "none"}, "notes_on_the_results": {"notes": ["The Born charges, as means over directions and each element's atoms, are 2.50 for Sr, 1.96 for Ca, 1.66 for Zn and −3.06 for As. A line's dipole needn't follow from the mean Born charges, since their principal values run from 1.87 to 3.45 for Sr and from 1.33 to 2.29 for Ca.", "The remaining notes are on the crystal's structure and ground state.", "At its size, the gap in r²SCAN+rVV10 is typically 20 to 40% too narrow, by our tests, and can be under half the real one."]}, "run_times": {"this_property": ["r²SCAN+rVV10 finite-difference Γ-point phonons with their ground state (10 atoms, 135 k-points): 1.7 min on 16 vCPUs (AMD EPYC).", "r²SCAN DFPT permittivity and Born charges with their ground state (10 atoms, 135 k-points, 288-point k-mesh for the density and further k-points of its own for the field's response): 99 s on 16 vCPUs (AMD EPYC).", "Together these used 54 vCPU-minutes."]}}